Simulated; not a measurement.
{"formula": "La3(TeO6)(BO3)", "space_group": "P6_3", "property": "Bader charges", "method": {"name": "r²SCAN, with Bader's analysis of the density", "program": "our DFT code", "known_error": "In our tests on over 100 crystals, our DFT code's and VASP's mean charges of an element differed by 0.01 e in the median, and by about 0.3 e at most, in perchlorates, where our DFT code's match a calculation with all the electrons."}, "notes": ["Sites are numbered by element in the order of the structure's list, and are given only where an element's atoms differ by 0.05 e or more.", "A Bader charge is not an oxidation state: in a salt it's usually smaller, and in an alloy it also counts how the atoms share the space.", "Our own script averages the atoms' charges, and gives any maximum of the density on a bond between two like atoms of a non-metal or metalloid to those atoms.", "The values leave out spin–orbit coupling.", "The remaining notes are on the crystal's structure and ground state.", "The gap in r²SCAN is typically 20 to 30% too narrow, by our tests."], "structure": {"cell": {"a": 8.929, "c": 5.685}, "sites": [["La", "6c", 0.0729, 0.3523, 0], ["B", "2a", 0, 0, 0.334], ["Te", "2b", "1/3", "2/3", 0.4588], ["O", "6c", 0.0393, 0.1697, 0.3414], ["O", "6c", 0.1365, 0.605, 0.25], ["O", "6c", 0.2236, 0.7579, 0.6541]], "relaxed_in": "r²SCAN", "starting_structure": "a guess, made by putting other elements into another crystal's structure, and relaxing or resizing it with learned potentials"}, "values": {"mean_charges_e": {"La": 2.24, "B": 2.39, "Te": 3.41, "O": -1.39}, "charges_of_unlike_sites_e": {"O1": -1.55, "O2": -1.32, "O3": -1.3}, "mean_basin_volumes_Å3": {"La": 18.5, "B": 1.5, "Te": 8.6, "O": 14.5}}, "ground_state": {"method": "r²SCAN", "program": "our DFT code", "energy_above_hull_meV_per_atom": 0, "magnetic_order": "none"}, "run_times": {"this_property": ["Our DFT code, r²SCAN single point with Bader charges (28 atoms, 175 k-points): 18 s on 16 vCPUs (AMD EPYC)."]}}